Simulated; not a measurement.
{"formula": "La6CrO12", "space_group": "R-3", "property": "orbital make-up of the electronic states", "method": {"name": "r²SCAN, with Löwdin's projections of the states", "program": "our DFT code", "known_error": "In our tests on 61 crystals, our DFT code and VASP agreed within 0.05 eV on a centre and 1 point on a share nine times in ten, but another choice of orbitals often changes a share by 10 to 60% of itself, and typically moves a centre by 0.1 eV, or by 0.3 for an early metal's d and 0.7 for a metal's p."}, "notes": ["Our DFT code projects the states on free atoms' orbitals, made orthogonal by Löwdin's method, and our own script averages over energy, so counts and shares are approximate.", "A shell's centre is the mean energy of the middle 80% of its filled states, over all its element's atoms, and its marks are the means around their 10% and 90% points. Its count includes its share of the bonds, so a formally empty shell has one too.", "What a shell has below the lowest energy that is counted, as in the 2s bands of N, O and F, is left out, so its count can be short.", "Energies are from the valence-band top, and states are counted down to −12 eV. A shell may have gaps between its marks, so its centre is a mean and needn't be a level. Weight in a distant band can pull a mark far out, and the centre too.", "The shares of the highest filled and the lowest empty state are means over any states that are degenerate with them. Those within 0.3 eV can differ, since a flatter band nearby can outweigh that state.", "The rest of the states lies in shells that aren't named, such as most elements' outer s, or in no orbital, as between the atoms. Most metals' empty p shells aren't projected on, so their neighbours' counts and shares take in part of that weight.", "The d shell of La is wide enough to take in part of the neighbours' states, so its weight in the filled states can be too high.", "The f shell of La is empty in the free atom, so its count is mixed in from other states, and its weight in the filled states depends much on the projection.", "The remaining notes are on the crystal's structure and ground state.", "The gap in r²SCAN is typically 20 to 30% too narrow, by our tests."], "values": {"filled_shells": {"La 5d": {"electrons_per_atom": 1.1, "centre_eV": -1.9, "lower_mark_eV": -3.3, "upper_mark_eV": -0.7}, "La 4f": {"electrons_per_atom": 0.2, "centre_eV": -0.93, "lower_mark_eV": -2.4, "upper_mark_eV": -0.2}, "Cr 3d": {"electrons_per_atom": 3.9, "centre_eV": -3.68, "lower_mark_eV": -4.0, "upper_mark_eV": -2.6}, "O 2p": {"electrons_per_atom": 4.7, "centre_eV": -1.46, "lower_mark_eV": -3.3, "upper_mark_eV": -0.3}}, "shares_within_0.3_eV_of_the_valence_band_top_percent": {"O 2p": 89, "La 4f": 4, "La 5d": 3, "the rest": 4}, "shares_within_0.3_eV_of_the_conduction_band_bottom_percent": {"Cr 3d": 58, "O 2p": 32, "La 5d": 4, "La 4f": 1, "the rest": 5}, "shares_of_the_highest_filled_state_percent": {"O 2p": 91, "La 4f": 3, "La 5d": 2, "the rest": 4}, "shares_of_the_lowest_empty_state_percent": {"Cr 3d": 60, "O 2p": 29, "La 5d": 4, "La 4f": 1, "the rest": 6}}, "structure": {"cell": {"a": 10.205, "c": 9.884}, "sites": [["La", "18f", 0.0509, 0.2584, 0.65], ["Cr", "3a", 0, 0, 0], ["O", "18f", 0.0393, 0.2289, 0.4057], ["O", "18f", 0.0405, 0.1695, 0.8962]], "relaxed_in": "r²SCAN", "starting_structure": "a guess, made by putting other elements into a known structure and scaling its cell"}, "ground_state": {"method": "r²SCAN", "program": "our DFT code", "energy_above_hull_meV_per_atom": 136, "magnetic_order": "none"}, "run_times": {"this_property": ["Our DFT code, r²SCAN single point with density of states (19 atoms, 4×4×4 k-mesh, 9×9×9 k-mesh for the density of states): 35 s on 16 vCPUs (AMD EPYC)."]}}